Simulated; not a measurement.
{"material": "amorphous As₂₂Se₄₀.₆Te₃₇.₄", "family": "chalcogenide glasses", "design": {"Ge": 0, "As": 22, "Sb": 0, "Si": 0, "Ga": 0, "chalcogens": {"Se": 52, "Te": 48}}, "nominal_atomic_percent": {"As": 22, "Se": 40.56, "Te": 37.44}, "method": "One small cell of this glass, which a learned potential quenched from the melt. r²SCAN-D3 in the DFT code relaxed the atoms without spin, in a cell whose volume the potential had set, and HSE06 was run on the result. A gap lies between a cell's highest filled and lowest empty levels at Γ. The gap without tail states leaves about four orbitals per hundred atoms out of each band. The formation energy is from the elements' crystals, with no correction. The quench is many orders of magnitude faster than any real melt's, and the glass has no hydrogen or pores, so a deposited film may be denser or lighter. This composition may crystallise or unmix when it is really melted. In tests r²SCAN-D3 lowered the potential's resting cells by 20 to 75 meV/atom, so the potential's structures are approximate.", "check_against_measurements": "None of these values has been checked against measurements.", "atoms_in_the_cell": {"As": 18, "Se": 33, "Te": 31}, "shows_crystalline_order": false, "formation_energy_ev_per_atom": 0.052, "r2scan_gap_ev": 0.876, "r2scan_gap_without_tail_states_ev": 1.252, "hse06_gap_ev": 1.242, "hse06_gap_without_tail_states_ev": 1.678, "relaxation": {"converged": true, "steps": 28, "energy_change_ev": -3.291, "largest_force_left_ev_per_angstrom": 0.057}, "structure_from_the_learned_potential": {"cubic_cell_side_angstrom": 13.886, "positions_angstrom": {"As": [[7.503, 9.45, 5.89], [0.975, 1.394, 0.013], [7.586, 7.494, 2.392], [11.679, 6.544, 12.434], [13.638, 9.274, 5.712], [13.591, 11.832, 8.588], [0.074, 10.192, 12.645], [7.026, 0.86, 0.281], [9.525, 10.757, 6.52], [3.723, 2.912, 7.781], [2.425, 13.786, 3.044], [9.133, 11.727, 1.172], [6.22, 10.874, 7.509], [6.884, 2.561, 3.183], [6.676, 4.283, 9.505], [12.979, 8.759, 9.687], [4.477, 10.938, 10.506], [2.332, 13.299, 13.191]], "Se": [[8.496, 5.671, 8.614], [5.824, 5.869, 11.145], [0.213, 0.335, 3.981], [4.652, 2.568, 4.123], [12.828, 11.478, 6.323], [2.975, 11.791, 6.623], [10.124, 9.205, 8.26], [11.862, 9.989, 11.46], [7.171, 11.018, 4.106], [1.858, 12.143, 1.338], [12.347, 6.438, 10.105], [12.191, 3.673, 0.975], [2.34, 6.483, 12.566], [11.729, 13.371, 8.823], [12.956, 4.599, 6.35], [11.654, 8.384, 4.606], [1.983, 2.887, 12.271], [2.789, 4.526, 13.806], [7.09, 0.218, 2.627], [0.527, 12.445, 11.847], [0.734, 10.351, 3.773], [4.283, 2.047, 9.986], [2.555, 1.931, 1.735], [1.197, 8.95, 10.902], [5.947, 6.873, 0.716], [0.233, 2.632, 9.428], [6.18, 9.504, 9.52], [5.224, 4.798, 7.631], [5.894, 12.633, 11.475], [6.361, 3.09, 0.886], [8.192, 12.189, 7.951], [12.435, 4.258, 12.555], [2.482, 9.686, 7.566]], "Te": [[3.927, 9.683, 12.775], [12.27, 1.248, 10.58], [4.341, 5.879, 2.47], [8.28, 8.677, 12.383], [3.434, 6.11, 10.242], [12.59, 13.652, 1.988], [8.573, 2.157, 7.323], [2.264, 6.296, 5.235], [4.067, 8.213, 6.114], [9.418, 5.637, 1.882], [6.336, 6.246, 4.398], [5.632, 11.157, 0.496], [13.823, 2.246, 6.906], [10.528, 7.255, 6.608], [13.551, 7.51, 1.185], [1.827, 13.416, 8.184], [0.747, 6.108, 7.577], [6.033, 0.27, 9.357], [13.75, 5.093, 2.484], [4.949, 10.152, 3.033], [5.182, 1.273, 6.273], [9.899, 9.259, 0.662], [10.114, 0.577, 5.668], [10.253, 3.822, 8.778], [1.964, 8.645, 2.322], [9.027, 6.031, 12.282], [9.734, 4.685, 4.472], [10.404, 12.872, 13.016], [10.836, 11.895, 3.206], [9.566, 1.504, 13.684], [10.786, 2.247, 3.578]]}}, "structure_relaxed_by_dft": {"cubic_cell_side_angstrom": 13.886, "positions_angstrom": {"As": [[7.025, 9.468, 6.337], [1.062, 1.29, 13.787], [7.292, 7.377, 2.1], [11.828, 6.423, 12.529], [13.622, 9.58, 5.764], [13.54, 11.88, 8.493], [13.667, 9.837, 12.787], [6.905, 1.0, 0.583], [9.282, 10.646, 6.477], [4.257, 3.293, 7.338], [2.171, 13.696, 2.961], [9.02, 11.727, 1.511], [6.071, 11.385, 7.693], [6.908, 2.56, 3.599], [7.031, 4.597, 9.327], [13.056, 8.533, 9.674], [4.296, 11.425, 10.692], [1.875, 12.93, 13.066]], "Se": [[9.068, 5.759, 8.78], [6.118, 6.751, 10.088], [13.793, 0.625, 3.457], [4.623, 2.01, 4.219], [12.574, 11.765, 6.311], [2.512, 11.386, 6.344], [10.05, 9.407, 8.347], [11.672, 9.532, 11.432], [7.106, 10.572, 4.192], [1.835, 11.914, 1.381], [12.529, 6.208, 10.237], [12.007, 3.609, 1.092], [2.576, 5.887, 12.005], [11.819, 13.532, 8.9], [12.907, 4.634, 6.595], [11.815, 8.478, 4.619], [2.359, 2.106, 11.904], [3.527, 3.917, 12.839], [7.69, 0.373, 2.821], [13.64, 12.168, 12.211], [0.475, 10.365, 3.613], [4.474, 2.914, 9.707], [2.912, 1.492, 1.429], [1.175, 8.871, 11.045], [5.828, 6.957, 0.252], [0.78, 2.34, 9.101], [6.335, 10.427, 9.876], [6.295, 4.576, 7.047], [5.231, 13.319, 11.918], [6.272, 3.188, 1.33], [8.235, 12.491, 7.653], [12.624, 4.129, 12.754], [3.181, 9.63, 7.843]], "Te": [[3.951, 9.804, 12.74], [12.699, 1.302, 10.566], [3.79, 5.827, 1.814], [7.999, 8.439, 13.01], [3.673, 6.282, 9.688], [12.28, 13.766, 1.583], [8.956, 1.725, 8.475], [1.671, 6.81, 5.279], [4.065, 7.972, 6.117], [9.361, 5.683, 1.784], [5.711, 5.903, 3.769], [5.961, 10.98, 0.468], [0.056, 2.242, 6.713], [10.354, 7.432, 6.508], [13.76, 6.98, 1.459], [1.869, 13.327, 7.858], [0.797, 5.985, 7.825], [6.091, 0.846, 10.001], [0.113, 4.379, 2.488], [4.792, 10.818, 3.015], [4.994, 0.927, 6.504], [10.235, 9.503, 0.888], [9.293, 0.982, 5.693], [10.547, 3.671, 9.391], [2.112, 8.255, 2.451], [9.162, 5.926, 12.541], [9.336, 5.262, 4.686], [9.737, 12.813, 13.096], [11.419, 11.404, 2.823], [9.175, 1.621, 13.292], [10.86, 2.935, 4.595]]}}, "run_times": ["a learned potential's quench at 0.5 K/ps in LAMMPS, 4 melts to a run, 4 runs (399 to 401 atoms): 5,835 to 5,928 s each on 4 vCPUs (AMD EPYC).", "a learned potential's quench of 6 small cells in LAMMPS (81 atoms): 198 s on 4 vCPUs (AMD EPYC).", "r²SCAN-D3 relaxation, 6 runs (81 to 82 atoms): 223 to 468 s each on 16 vCPUs (AMD EPYC).", "r²SCAN-D3 single point, 6 runs (81 to 82 atoms): 11 to 18 s each on 16 vCPUs (AMD EPYC, Intel Xeon).", "HSE06 single point, 6 runs (81 to 82 atoms): 31 to 87 s each on 16 vCPUs (AMD EPYC, Intel Xeon)."]}